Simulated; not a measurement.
{"formula": "Cm(CN2)Cl", "space_group": "P2_1/m", "property": "magnetic ordering temperature, exchange couplings and magnons", "method": {"name": "r²SCAN fit to collinear orders' energies, with a classical Monte Carlo", "program": "The DFT code and UppASD 6.0.2", "known_error": "Our tests had too few crystals with such spins to give its error."}, "notes": ["These values belong to the calculated collinear order, which may well not be the real one, and another order would have others.", "The couplings are from the energies of collinear orders, with the relaxed crystal held. 16 runs were made, in cells of up to 20 atoms. The k-meshes have 30 to 60 points.", "The Curie–Weiss temperature is much rougher than an ordering temperature, and can have the wrong sign where couplings compete.", "With the same couplings, quantum spins S would have mean-field and Curie–Weiss temperatures (S + 1)/S times as large as these classical ones.", "The remaining notes are on the crystal's structure and ground state.", "Nearly all the compounds of Cm from which the hull is built are copies of like elements' compounds, so a missing competing phase is likelier than usual.", "The gap in r²SCAN is typically 20 to 30% too narrow, by our tests.", "With spin–orbit coupling a gap in r²SCAN is usually too narrow, so it needn't be nearer the real one than the gap without.", "r²SCAN can choose the wrong magnetic order, or give one to a crystal that really has none."], "caution": "Some of these results are doubtful; see the notes after them.", "structure": {"cell": {"a": 5.317, "b": 3.841, "c": 7.459, "beta": 99.5}, "sites": [["Cm", "2e", 0.1695, 0.25, 0.2358], ["C", "2e", 0.3493, 0.25, 0.8588], ["N", "2e", 0.1244, 0.25, 0.8836], ["N", "2e", 0.5703, 0.25, 0.8385], ["Cl", "2e", 0.7483, 0.25, 0.4621]], "relaxed_in": "r²SCAN", "starting_structure": "a guess, made by putting other elements into another crystal's structure, with its cell estimated from like compounds, by learned potentials and a fit to DFT's volumes"}, "values": {"neel_temperature_K": null}, "ground_state": {"method": "r²SCAN", "program": "dft", "energy_above_hull_meV_per_atom": 0, "magnetic_order": "antiferromagnetic"}, "notes_on_the_results": {"notes": ["Because of the f moments of Cm, none of the figures below is given as a value.", "They are fitted to E = −Σ J e·e over pairs of unit vectors, so a positive J favours parallel spins. There are 7 couplings, out to 6.6 Å, which take in those of longer bonds. The model lacks a coupling between spins two steps apart along a row of neighbours, at 7.7 Å, which no order in a merely doubled cell can show. The fit misses the energies by 0.02 meV per spin, where those energies span 7.6 meV per spin. The spins are Cm 7.0 μB, by the orders' net moments. Spin–orbit coupling is left out, and the functional describes the f moments of Cm badly, so what follows may be far from the truth.", "The chief couplings in meV, each with the first atom's number of such neighbours and how their spins lie: Cm–Cm −2.17 (2 at 3.84 Å, opposed), −1.52 (2 at 4.15 Å, half opposed), +0.37 (2 at 4.98 Å, half opposed), +0.16 (2 at 5.20 Å, half opposed), −0.28 (2 at 5.32 Å, parallel), −0.41 (2 at 5.70 Å, half opposed), −0.19 (4 at 6.56 Å, opposed).", "All of one atom's couplings add up to: Cm +4.56 meV. In such a sum each counts as positive where it favours this order. In the model, parallel spins lie 6.5 meV per spin above this order, with the structure held.", "Cooled in UppASD, the model ends in a spiral or canted state, 0.30 meV per spin below this order. That gain is 11.5% of the cooled state's energy. In that state the Cm–Cm pairs at 4.15 Å that are parallel in this order have a mean cosine of −0.26, and the Cm–Cm pairs at 4.15 Å that are opposed in this order have a mean cosine of −0.26.", "In a classical Monte Carlo (UppASD) the cooled state orders at 7.3 K, against 20 K in mean field. That state isn't the collinear order that was calculated. The Curie–Weiss temperature is −33 K for these classical spins."]}, "run_times": {"this_property": ["r²SCAN single point, 2 runs (20 atoms, 36 k-points, spin-polarised): 15 to 22 s each on 16 vCPUs (Intel Xeon).", "r²SCAN single point, 14 runs (spin-polarised): from 30 s (20 atoms, 30 k-points) to 1.8 min (20 atoms, 36 k-points) on 4 vCPUs (Intel Xeon), summing to 12 min.", "UppASD, classical Heisenberg Monte Carlo temperature scan with the model's ground state (4 spins and 32 couplings per cell, supercells of some thousands of spins): 39 s on 16 vCPUs (AMD EPYC).", "Together these used 67 vCPU-minutes."]}}